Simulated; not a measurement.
{"formula": "RaAc2PtO5", "space_group": "P4/mbm", "property": "orbital make-up of the electronic states", "method": {"name": "r²SCAN, with Löwdin's projections of the states", "program": "our DFT code", "known_error": "In our tests on 61 crystals, our DFT code and VASP agreed within 0.05 eV on a centre and 1 point on a share nine times in ten, but another choice of orbitals often changes a share by 10 to 60% of itself, and typically moves a centre by 0.1 eV, or by 0.3 for an early metal's d and 0.7 for a metal's p."}, "notes": ["Our DFT code projects the states on free atoms' orbitals, made orthogonal by Löwdin's method, and our own script averages over energy, so counts and shares are approximate.", "A shell's centre is the mean energy of the middle 80% of its filled states, over all its element's atoms, and its marks are the means around their 10% and 90% points. Its count includes its share of the bonds, so a formally empty shell has one too.", "What a shell has below the lowest energy that is counted, as in the 2s bands of N, O and F, is left out, so its count can be short.", "Energies are from the valence-band top, and states are counted down to −12 eV. A shell may have gaps between its marks, so its centre is a mean and needn't be a level. Weight in a distant band can pull a mark far out, and the centre too.", "The shares of the highest filled and the lowest empty state are means over any states that are degenerate with them. Those within 0.3 eV can differ, since a flatter band nearby can outweigh that state.", "The rest of the states lies in shells that aren't named, such as most elements' outer s, or in no orbital, as between the atoms. Most metals' empty p shells aren't projected on, so their neighbours' counts and shares take in part of that weight.", "The empty d shell of Ra is projected on for the shares, and not for the counts.", "The d shells of Ra and Ac are wide enough to take in part of the neighbours' states, so their weight in the filled states can be too high.", "The f shell of Ac is empty in the free atom, so its count is mixed in from other states, and its weight in the filled states depends much on the projection.", "r²SCAN puts the empty f levels of Ac too low, so their share of the lowest empty states can be too high.", "These states are calculated without spin–orbit coupling, which would split Pt 5d.", "The remaining notes are on the crystal's structure and ground state.", "Nearly all the compounds of Ra from which the hull is built are copies of like elements' compounds, so a missing competing phase is likelier than usual.", "In our tests on compounds of Rh, Ir, Pd, Pt or Au with oxygen or a halogen, the gap in r²SCAN was typically 30 to 50% narrower than HSE06's, which may itself be too wide.", "With spin–orbit coupling a gap in r²SCAN is usually too narrow, so it needn't be nearer the real one than the gap without."], "values": {"filled_shells": {"Pt 5d": {"electrons_per_atom": 8.3, "centre_eV": -2.47, "lower_mark_eV": -5.3, "upper_mark_eV": -0.4}, "Ac 6d": {"electrons_per_atom": 1.1, "centre_eV": -3.28, "lower_mark_eV": -6.0, "upper_mark_eV": -1.3}, "Ac 5f": {"electrons_per_atom": 0.5, "centre_eV": -2.69, "lower_mark_eV": -5.8, "upper_mark_eV": -0.7}, "O 2p": {"electrons_per_atom": 4.8, "centre_eV": -2.87, "lower_mark_eV": -5.0, "upper_mark_eV": -1.0}}, "shares_within_0.3_eV_of_the_valence_band_top_percent": {"Pt 5d": 54, "O 2p": 38, "Ac 6d": 3, "Ac 5f": 2, "Ra 6d": 2, "the rest": 2}, "shares_within_0.3_eV_of_the_conduction_band_bottom_percent": {"Ra 6d": 37, "Ac 6d": 26, "O 2p": 13, "Pt 5d": 6, "Ac 5f": 4, "the rest": 14}, "shares_of_the_highest_filled_state_percent": {"Pt 5d": 54, "O 2p": 40, "Ra 6d": 4, "the rest": 1}, "shares_of_the_lowest_empty_state_percent": {"Ra 6d": 43, "Ac 6d": 31, "O 2p": 11, "Ac 5f": 3, "the rest": 12}}, "structure": {"cell": {"a": 7.162, "c": 6.03}, "sites": [["Ra", "2a", 0, 0, 0], ["Pt", "2d", 0, 0.5, 0], ["Ac", "4h", 0.1752, 0.6752, 0.5], ["O", "2b", 0, 0, 0.5], ["O", "8k", 0.3617, 0.8617, 0.2434]], "relaxed_in": "r²SCAN", "starting_structure": "a guess, made by putting other elements into another crystal's structure, with its cell estimated from like compounds, by learned potentials and a fit to DFT's volumes"}, "ground_state": {"method": "r²SCAN", "program": "our DFT code", "energy_above_hull_meV_per_atom": 0, "magnetic_order": "none"}, "run_times": {"this_property": ["Our DFT code, r²SCAN single point with density of states, 2 runs (18 atoms, 4×4×4 k-mesh, 576-point k-mesh for the density of states): 63 to 67 s each on 16 vCPUs (Intel Xeon).", "Of these, the runs added for the analysis of the shells (methods run: r²SCAN) used 18 vCPU-minutes.", "Of these, the runs added for the analysis of the band edges (methods run: r²SCAN) used 17 vCPU-minutes.", "A calculation may also rest on runs that weren't added for it."]}}